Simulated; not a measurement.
{"formula": "Pd(PO4)(OH)", "space_group": "P-1", "property": "Bader charges", "method": {"name": "r²SCAN, with Bader's analysis of the density", "program": "our DFT code", "known_error": "In our tests on over 100 crystals, our DFT code's and VASP's mean charges of an element differed by 0.01 e in the median, and by about 0.3 e at most, in perchlorates, where our DFT code's match a calculation with all the electrons."}, "notes": ["Sites are numbered by element in the order of the structure's list, and are given only where an element's atoms differ by 0.05 e or more.", "A Bader charge is not an oxidation state: in a salt it's usually smaller, and in an alloy it also counts how the atoms share the space.", "Our own script averages the atoms' charges, and gives any maximum of the density on a bond between two like atoms of a non-metal or metalloid to those atoms.", "The remaining notes are on the crystal's structure and ground state.", "In our tests on compounds of Rh, Ir, Pd, Pt or Au with oxygen or a halogen, the gap in r²SCAN was typically 30 to 50% narrower than HSE06's, which may itself be too wide."], "structure": {"cell": {"a": 5.123, "b": 5.215, "c": 7.181, "alpha": 108.61, "beta": 107.2, "gamma": 99.17}, "sites": [["Pd", "1a", 0, 0, 0], ["Pd", "1h", 0.5, 0.5, 0.5], ["H", "2i", 0.0187, 0.6468, 0.6881], ["P", "2i", 0.4295, 0.0878, 0.7543], ["O", "2i", 0.1329, 0.3607, 0.2521], ["O", "2i", 0.2448, 0.8219, 0.1566], ["O", "2i", 0.3071, 0.7603, 0.6403], ["O", "2i", 0.3115, 0.1778, 0.9311], ["O", "2i", 0.324, 0.2261, 0.5975]], "relaxed_in": "r²SCAN", "starting_structure": "a guess, made by putting other elements into another crystal's structure, and relaxing or resizing it with learned potentials"}, "values": {"mean_charges_e": {"Pd": 1.65, "H": 0.64, "P": 3.86, "O": -1.23}, "charges_of_unlike_sites_e": {"O1": -0.91, "O2": -1.3, "O3": -1.32, "O4": -1.31, "O5": -1.32}, "mean_basin_volumes_Å3": {"Pd": 10.8, "H": 1.5, "P": 2.8, "O": 13.7}}, "ground_state": {"method": "r²SCAN", "program": "our DFT code", "energy_above_hull_meV_per_atom": 0, "magnetic_order": "none"}, "run_times": {"this_property": ["Our DFT code, r²SCAN single point with Bader charges (16 atoms, 280 k-points): 18 s on 16 vCPUs (Intel Xeon)."]}}